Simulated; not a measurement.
{"material": "P4/mmm CoPt(100) on P-3m1 GeSb₄Te₇(0001)", "family": "metals on semiconductors and insulators", "design": {"substrate": "GeSb4Te7", "film": "CoPt", "fit": 1}, "method": "Our DFT code. r²SCAN+rVV10 with PAW at 480 eV and a dipole correction, on two stoichiometric slabs that meet at one interface, in vacuum. A metal's slab is about 12 Å thick, and another's about 18 to 22 Å, or less in the densest crystals. The learned potential PET-MAD, with D3, thins the strained film, relaxes each slab's far face, and searches the placings of a few stored endings. It moves a magnetic metal, and some other magnets, only as a whole, and those thin as a usual metal does. For up to three pairs of endings, DFT then relaxes up to 6 Å on each side of the interface, with the rest of the film rigid, and the same atoms of each slab alone. The values are those of the pair with the highest work of separation less the cost of its two cuts, which is the potential's less what the bare slabs gain in DFT. Band edges are the unstrained bulk crystals' in HSE06, plus spin–orbit shifts from r²SCAN in VASP where an element is as heavy as Cu (in a magnet, only with Se, Br, Te or I). They are lined up by the atoms' potentials in each slab's middle, and followed to the interface along any field there. Where a metal's carriers enter r²SCAN's own bands, they are read just behind the relaxed atoms. The crystals were relaxed once beforehand in VASP's r²SCAN+rVV10, and PET-MAD ranked their faces.", "check_against_measurements": {"summary": "The barriers were compared with published measurements on 249 pairs, whatever face was measured and with a pair's two barriers related by its measured gap, and were 0.45 eV off for electrons and 0.53 for holes (root mean square), with the largest misses on wide gaps. Their differences between two substrates under one metal beat predicting none, though for electrons only narrowly without the gaps of over 5 eV, but those between two metals on one substrate didn't: they were 0.44 eV off against 0.38, though 70% of those measured at 0.2 eV or more had the right sign. The works were compared with those of 62 pairs, mostly from liquid drops on ceramics or glass and then raised by 28% (the median by which the solid metals' calculated surface energies exceed their liquids' measured surface tensions), and were 0.76 J/m² too high on average, most of all on nitrides, SiC and diamond, and their differences were worse than predicting none (1.04 against 0.54 J/m²). The dipole is unchecked. Where two metals' barriers were calculated to differ by 0.65 eV or more, the measured difference was typically a third of that, so a ranking of metals is the calculation's, and may not hold in real contacts. The 25 electron barriers that were calculated at 0.6 eV or less, with 1.5 eV or more for holes, were 0.5 eV too low on average. About a fifth of the library was added after this comparison: most of its magnets, ordered alloys and semimetals, every crystal of over 24 atoms, and those with Pr, Nd or a noble gas. Eleven electron barriers with those metals, seven of them Cr's, were then 0.77 eV off, or 0.43 without Cr on BN, which was 2.2 eV too low. Three more were stopped unfinished.", "properties": {"electron barrier": {"bar": "missed, with an error in a change of substrate of 0.63 eV, against a bar of 0.40 and 1.31 for predicting no change", "least_change_taken_as_resolved": "0.65 eV"}, "hole barrier": {"bar": "missed, with an error in a change of substrate of 0.80 eV, against a bar of 0.40 and 1.71 for predicting no change", "least_change_taken_as_resolved": "0.8 eV"}}, "failed": {"a barrier's change between two metals on one substrate": "an error of 0.44 eV, against a bar of 0.40 and 0.38 for predicting no change", "work of separation": "an error in a change of 1.04 J/m², against a bar of 0.45 and 0.54 for predicting no change"}}, "known_limit": "Against measurements of liquid metals on crystals with a gap, this method's works of separation did worse than predicting no change. They are those of ideal, clean faces, and can be many times the measured ones, above all on diamond, SiC and nitrides.", "no_result": "The band edges of bulk GeSb₄Te₇ couldn't be calculated, so no DFT was run on the interface. The electrons did not reach self-consistency.", "run_times": ["structure search with the learned potential PET-MAD and D3 (140 atoms): 249 s on 16 vCPUs (AMD EPYC).", "r²SCAN+rVV10 potentials and edges of a bulk crystal in our DFT code (12 atoms): 17 s on 16 vCPUs (AMD EPYC).", "HSE06 band edges of a bulk crystal in our DFT code (12 atoms): 36 s on 16 vCPUs (AMD EPYC).", "a step, with no result: 393 s on 16 vCPUs (AMD EPYC)."]}